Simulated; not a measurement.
{"property": "nucleation of a metal on a surface: a small cluster, flat against heaped", "metal": "Mo", "atoms": 4, "substrate": "β-Si₃N₄(10-10) with 4.5 NH₂ and 4.5 NH per nm²", "series": ["Mo clusters on β-Si₃N₄(10-10) with 4.5 NH₂ and 4.5 NH per nm², by the number of atoms", "Clusters of 4 atoms on β-Si₃N₄(10-10) with 4.5 NH₂ and 4.5 NH per nm², by the metal", "Clusters of 4 Mo atoms, by the substrate"], "slab": "The slab was cut from the bulk crystal, with six planes of Si. Its lowest layers are held at the bulk's places, and their cut bonds are capped with H. Its top was annealed with the learned potential PET-MAD-S 1.6, and r²SCAN+rVV10 then chose among several forms. Its cell has 120 atoms.", "method": "Plane-wave PAW DFT, with a dipole correction, a 2×2 k-mesh and 0.03 eV of Gaussian smearing, from which the energies are extrapolated to none. r²SCAN+rVV10 (cutoff 510 eV) chose the structures. PBEsol (510 eV) and rev-vdW-DF2 (510 eV) relaxed those again wherever they give a value, with no wider search. All are on r²SCAN+rVV10's lattice. HSE06+D3(BJ) (510 eV) gives single points on r²SCAN+rVV10's structures. In the DFT code each final energy had a search for lower electronic states with collinear spins, which doesn't try every magnetic order. There is no spin–orbit, zero-point or thermal term, and no vibrations were calculated. The free atom is in each method's lowest state, which needn't be the real atom's.", "search": "The learned potentials PET-MAD-S v1.6.0 and PET-OMat-S v1.0.0 (with D3) and a third one relaxed 522 random, grown and altered starts, some of them as deep as the lone adatom, and any that split or came within 4.3 Å of its periodic image was dropped. r²SCAN+rVV10 at 450 eV on a 1×1 k-mesh shifted off Γ began to relax 40 of their low structures, and went on with 13, of which 4 had the full settings. A potential also chose some of the relaxations' steps, but every structure here ends on DFT's own forces (at most 0.06 eV/Å, or 0.08 in the other relaxed methods).", "definitions": "A cluster is heaped if an atom sits on top of others, or stands over 1.2 Å above one and clearly further from the slab, so an upright one counts. Any other is called flat, and can be tilted, puckered or even three-dimensional. Either may be a saddle. One under which a bond of the slab has parted counts apart, as reacted. Reactions, alloying and defects weren't searched for. But for their difference, the energies are of the lower of flat and heaped, and a positive binding is a gain.", "known_errors": "This method missed our own marks against measurements. In r²SCAN+rVV10, dimers' binding on metals had a median error of 47% (0.09 eV; always guessing the measured median gives 34%), too strong in 6 of 14, with the right sign in 10 of 11 changes over 0.1 eV. Lone atoms' binding, nearly all on metals, had a median error of 26% (0.53 eV; always guessing the measured median gives 15%), too strong in 21 of 26, with the right sign in 48 of 62 changes over 0.1 eV. Whether the flat cluster of six is the lower gave the observed wetting in 50 of 59 pairs, and wrongly said 'wets' in 9 and 'does not wet' in 0, while guessing that metals alone are wetted gets 50. No nitride, silica or passivated face was among these. A search of twice the effort from another seed, on 25 random pairs of this sort, ended over 0.1 eV lower for 8 of 129 structures and as much higher for 1 (by at most 1.2 eV, or 11% of that one's binding against free atoms). It found 6 forms that the first hadn't, and missed 3. With a denser mesh (and a metal one layer thicker) or a wider sheet, the binding per atom of 12 clusters of four against free atoms moved by at most 0.09 eV (2%). Heaped less flat moved by at most 0.11 eV (10% of its mean size), but for one case whose new search missed the lowest heap, by 2.0 eV.", "doubts": ["Some of these results are doubtful; see the notes after them."], "energies_eV": {"heaped less flat, for the whole cluster (positive if flat is lower)": {"r²SCAN+rVV10": -0.19, "PBEsol": -0.53, "rev-vdW-DF2": -0.53, "HSE06+D3(BJ)": -0.03}, "binding per atom, against lone adatoms": {"r²SCAN+rVV10": 2.1, "PBEsol": 3.32, "rev-vdW-DF2": 3.06, "HSE06+D3(BJ)": 1.87}, "binding of the last atom, against a lone adatom": {"r²SCAN+rVV10": 3.39, "PBEsol": 4.84, "rev-vdW-DF2": 4.45}, "energy per atom over the bulk metal": {"r²SCAN+rVV10": 3.15, "PBEsol": 3.11, "rev-vdW-DF2": 2.96}, "binding per atom, against free atoms": {"r²SCAN+rVV10": 2.84, "PBEsol": 4.01, "rev-vdW-DF2": 3.8, "HSE06+D3(BJ)": 2.77}, "binding against two clusters, of 2 and 2 atoms": {"r²SCAN+rVV10": 2.71, "PBEsol": 3.27, "rev-vdW-DF2": 2.85, "HSE06+D3(BJ)": 1.99}}, "agreement_on_the_sign": {"heaped less flat, for the whole cluster (positive if flat is lower)": "too close to tell, as a value is within 0.05 eV of zero", "binding per atom, against lone adatoms": "all 4 methods agree"}, "reacted_over_the_lowest_intact_in_r²SCAN+rVV10_eV": -0.78, "structures_in_r²SCAN+rVV10": {"surface_cell_ang": [[11.56, 0.0], [-1.57, 11.45]], "flat": {"shape": "planar", "raised_atoms": 0, "distances_between_neighbours_ang": [2.24, 2.26, 2.26, 2.27, 2.98, 3.1], "each_atom's_nearest_in_the_slab_ang": ["H 2.26, N 2.47", "N 2.44, H 2.47, H 2.63", "N 2.27", "N 2.32"], "heights_over_the_clean_slab's_highest_atom_but_H_ang": [0.23, 0.21, 0.95, 0.86], "largest_move_of_a_slab_atom_but_H_ang": 0.33, "bader_charge_e": 0.18, "atoms'_Hirshfeld_moments_muB": [1.7, 1.6, -0.8, -0.8], "moment_of_the_cell_muB": 2.0, "highest_filled_and_lowest_empty_level_on_the_mesh_from_the_vacuum_eV": [-3.43, -2.61], "binding_within_the_cluster_lifted_off_and_frozen_eV": 7.32, "binding_of_that_frozen_cluster_to_the_slab_eV": 3.84, "distance_to_its_periodic_image_ang": 9.4, "atoms_from_its_middle_ang": ["Mo -1.12 0.99 -0.34", "Mo 1.10 -1.00 -0.35", "Mo -1.01 -1.16 0.39", "Mo 1.04 1.17 0.30"], "nearest_slab_atoms_ang": ["H -0.34 0.11 -2.26", "N -2.28 -2.82 -0.51", "N 2.55 2.72 -0.53", "N 1.25 -1.16 -2.78", "H 1.98 -1.85 -2.49", "N -0.95 0.75 -2.79", "H 2.22 3.60 -0.14", "H -3.24 -2.66 -0.19", "H 3.44 2.45 -0.12", "H -1.91 -3.72 -0.17", "H -0.07 3.81 -0.13", "H -3.11 2.47 -1.84", "H -3.91 -0.62 -0.02", "H 3.91 0.25 -0.18", "H 0.16 -4.15 -0.01", "Si -2.25 -2.83 -2.26"]}, "heaped": {"shape": "three-dimensional", "raised_atoms": 1, "distances_between_neighbours_ang": [2.2, 2.22, 2.23, 2.26, 2.9, 3.07], "each_atom's_nearest_in_the_slab_ang": ["N 2.33", "H 3.26", "N 2.22, N 2.39, H 2.46", "N 2.40, H 2.72"], "heights_over_the_clean_slab's_highest_atom_but_H_ang": [1.08, 1.79, -0.49, 1.05], "largest_move_of_a_slab_atom_but_H_ang": 0.36, "bader_charge_e": 0.13, "atoms'_Hirshfeld_moments_muB": [0.0, 0.0, 0.0, 0.0], "moment_of_the_cell_muB": 0.0, "highest_filled_and_lowest_empty_level_on_the_mesh_from_the_vacuum_eV": [-3.1, -2.12], "binding_within_the_cluster_lifted_off_and_frozen_eV": 7.29, "binding_of_that_frozen_cluster_to_the_slab_eV": 4.06, "distance_to_its_periodic_image_ang": 9.5, "atoms_from_its_middle_ang": ["Mo -0.77 -1.36 0.22", "Mo -0.88 0.78 0.93", "Mo 0.44 -0.41 -1.35", "Mo 1.21 0.98 0.20"], "nearest_slab_atoms_ang": ["N 1.43 -1.27 -3.14", "N -2.16 -2.95 -0.76", "N -0.79 0.64 -3.10", "N 2.68 2.61 -0.79", "H -1.34 1.00 -2.31", "H 2.07 -1.90 -2.64", "H 3.55 2.26 -0.39", "H -1.81 -3.85 -0.42", "H -3.12 -2.77 -0.47", "H 0.11 3.55 -0.48", "H 2.47 3.52 -0.38", "H 3.97 0.04 -0.57", "H 0.32 -4.12 -0.39", "H -3.71 -0.77 -0.30", "N 1.87 1.59 -3.37", "Si 2.43 0.01 -3.79", "Si 0.22 1.90 -3.77", "Si 0.42 -2.32 -4.13"]}, "reacted": {"shape": "three-dimensional", "distances_between_neighbours_ang": [2.24, 2.25, 2.37, 2.38, 2.97, 3.2], "each_atom's_nearest_in_the_slab_ang": ["N 2.26, H 2.46", "N 2.31", "H 1.66, N 2.32", "H 2.12, N 2.17"], "heights_over_the_clean_slab's_highest_atom_but_H_ang": [-0.01, 0.69, 0.76, -0.05], "slab_bonds_parted": {"H–N": 1}, "largest_move_of_a_slab_atom_but_H_ang": 0.26, "bader_charge_e": 1.01, "atoms'_Hirshfeld_moments_muB": [1.8, -1.2, -0.6, 1.8], "moment_of_the_cell_muB": 2.0, "highest_filled_and_lowest_empty_level_on_the_mesh_from_the_vacuum_eV": [-3.58, -2.53], "distance_to_its_periodic_image_ang": 9.3, "atoms_from_its_middle_ang": ["Mo 1.17 -1.10 -0.36", "Mo 0.95 1.15 0.34", "Mo -0.94 -1.14 0.41", "Mo -1.17 1.09 -0.40"], "nearest_slab_atoms_ang": ["H -1.31 -0.87 -1.18", "N -1.20 0.97 -2.57", "N 0.90 -0.86 -2.58", "N 2.35 2.86 -0.32", "N -2.47 -2.75 -0.27", "H 0.09 -0.21 -2.38", "H 1.93 3.71 0.06", "H 3.26 2.66 0.09", "H -3.41 -2.52 0.07", "H -2.18 -3.68 0.02", "H -3.32 2.62 -1.64", "H 3.84 0.34 0.07", "H -0.35 4.02 0.07", "H 0.02 -4.09 0.20", "Si -0.21 2.18 -3.24", "H 3.29 -3.11 -1.66", "H -4.10 -0.43 0.18", "Si -2.47 -2.66 -2.05", "N 1.47 1.87 -2.82", "Si 2.02 0.30 -3.26"]}}, "states_in_HSE06+D3(BJ)": {"flat": {"moment_of_the_cell_muB": 2.0, "highest_filled_and_lowest_empty_level_on_the_mesh_from_the_vacuum_eV": [-3.5, -2.39]}, "heaped": {"moment_of_the_cell_muB": 0.0, "highest_filled_and_lowest_empty_level_on_the_mesh_from_the_vacuum_eV": [-3.01, -1.86]}, "clean slab": {"band_edges_from_the_vacuum_on_a_2x2_mesh_through_Gamma_eV": [-5.44, -0.76]}, "D3's_part_of_heaped_less_flat_which_can_jump_with_coordination_eV": 0.27}, "lone_adatom": {"binding_against_the_free_atom_eV": {"r²SCAN+rVV10": 0.73, "PBEsol": 0.69, "rev-vdW-DF2": 0.73, "HSE06+D3(BJ)": 0.9}, "in_r²SCAN+rVV10": {"each_atom's_nearest_in_the_slab_ang": ["N 2.50, N 2.50, H 2.70, H 2.73, H 2.86"], "heights_over_the_clean_slab's_highest_atom_but_H_ang": [-0.22], "largest_move_of_a_slab_atom_but_H_ang": 0.08, "bader_charge_e": 0.06, "atoms'_Hirshfeld_moments_muB": [5.3], "moment_of_the_cell_muB": 6.0, "highest_filled_and_lowest_empty_level_on_the_mesh_from_the_vacuum_eV": [-3.02, -1.54]}}, "free_atom's_unpaired_electrons": {"r²SCAN+rVV10": 6.0, "PBEsol": 6.0, "rev-vdW-DF2": 6.0, "HSE06+D3(BJ)": 6.0}, "bulk_metal_cohesive_energy_eV": {"r²SCAN+rVV10": 5.99, "PBEsol": 7.12, "rev-vdW-DF2": 6.76}, "clean_slab_in_r²SCAN+rVV10": {"band_edges_from_the_vacuum_on_a_2x2_mesh_through_Gamma_eV": [-4.8, -0.71]}, "other_runs": "Those of the lone adatom, the clean slab and the other references are in this pair's record of two atoms, and each smaller cluster's in its own.", "notes_on_the_results": {"doubts": ["Under the lone adatom, a slab atom over 4.5 Å away moved by 0.9 Å, so its energy may include a change of the surface itself.", "Under the flat cluster of 3, a slab atom over 4.5 Å away moved by 1.2 Å, so its energy may include a change of the surface itself.", "Under the heaped cluster of 3, a slab atom over 4.5 Å away moved by 1.1 Å, so its energy may include a change of the surface itself.", "Under the flat cluster, a slab atom over 4.5 Å away moved by 1.2 Å, so its energy may include a change of the surface itself.", "Under the heaped cluster, a slab atom over 4.5 Å away moved by 1.3 Å, so its energy may include a change of the surface itself.", "With 1, 3 and 4 Mo a reacted structure lies lower in r²SCAN+rVV10, so the intact ones that the energies use are only metastable.", "The program questioned the state or energy of the heaped cluster of 3 in rev-vdW-DF2 (reoriented_spins)."]}, "run_times": ["relaxations with a learned potential, and not DFT, 5 runs (124 atoms): 2 to 37 s each on one shared H100.", "search for a cluster's structures on the learned potential PET-MAD-S v1.6.0 (124 atoms): 1,007 s on 8 vCPUs (Intel Xeon).", "search for a cluster's structures on the learned potential PET-OMat-S v1.0.0 (124 atoms): 769 s on 8 vCPUs (AMD EPYC).", "r²SCAN+rVV10 points of a first look at a cluster, in the DFT code, 9 runs (124 atoms): 168 to 588 s each on 8 vCPUs (AMD EPYC, Intel Xeon).", "r²SCAN+rVV10 points of a first look at a cluster (first steps chosen on PET-MAD-S v1.6.0, corrected to them), in the DFT code, 8 runs (124 atoms): 237 to 821 s each on 8 vCPUs (AMD EPYC, Intel Xeon).", "r²SCAN+rVV10 points of a first look at a cluster (first steps chosen on PET-OMat-S v1.0.0, corrected to them), in the DFT code, 7 runs (124 atoms): 276 to 728 s each on 8 vCPUs (AMD EPYC, Intel Xeon).", "r²SCAN+rVV10 points that relax a cluster (first steps chosen on PET-OMat-S v1.0.0, corrected to them), in the DFT code, 4 runs (124 atoms): 87 to 1,219 s each on 8 vCPUs (AMD EPYC, Intel Xeon).", "r²SCAN+rVV10 points that relax a cluster (first steps chosen on PET-MAD-S v1.6.0, corrected to them), in the DFT code, 2 runs (124 atoms): 191 to 640 s each on 8 vCPUs (AMD EPYC).", "r²SCAN+rVV10 points that relax a cluster, in the DFT code, 2 runs (124 atoms): 91 to 191 s each on 8 vCPUs (AMD EPYC).", "r²SCAN+rVV10 points that relax a cluster, with the search for lower states (first steps chosen on PET-OMat-S v1.0.0, corrected to them), in the DFT code, 2 runs (124 atoms): 763 to 919 s each on 16 vCPUs (AMD EPYC, Intel Xeon).", "r²SCAN+rVV10 points that relax a cluster, with the search for lower states (first steps chosen on PET-MAD-S v1.6.0, corrected to them), in the DFT code (124 atoms): 489 s on 16 vCPUs (AMD EPYC).", "search for a cluster's structures at the lone adatom's depth, on the learned potential PET-MAD-S v1.6.0, 3 runs (124 atoms): 216 to 519 s each on 16 vCPUs (AMD EPYC, Intel Xeon).", "search for a cluster's structures at the lone adatom's depth, on the learned potential PET-OMat-S v1.0.0, 3 runs (124 atoms): 245 to 419 s each on 16 vCPUs (AMD EPYC).", "r²SCAN+rVV10 points of a first look at a cluster (first steps chosen on PET-MAD-S v1.6.0, corrected to them), in the DFT code, 8 runs (124 atoms): 27 to 59 s each on one H100.", "r²SCAN+rVV10 points of a first look at a cluster (first steps chosen on PET-OMat-S v1.0.0, corrected to them), in the DFT code, 8 runs (124 atoms): 23 to 44 s each on one H100.", "r²SCAN+rVV10 points that relax a cluster (first steps chosen on PET-OMat-S v1.0.0, corrected to them), in the DFT code, 3 runs (124 atoms): 28 to 78 s each on one H100.", "r²SCAN+rVV10 points that relax a cluster (first steps chosen on PET-MAD-S v1.6.0, corrected to them), in the DFT code, 2 runs (124 atoms): 28 to 49 s each on one H100.", "r²SCAN+rVV10 points that relax a cluster, with the search for lower states (first steps chosen on PET-MAD-S v1.6.0, corrected to them), in the DFT code (124 atoms): 55 s on one H100.", "PBEsol points that relax a cluster, with the search for lower states (first steps chosen on PET-OMat-S v1.0.0, corrected to them), in the DFT code (124 atoms): 452 s on 16 vCPUs (Intel Xeon).", "rev-vdW-DF2 points that relax a cluster, with the search for lower states (first steps chosen on PET-OMat-S v1.0.0, corrected to them), in the DFT code (124 atoms): 483 s on 16 vCPUs (Intel Xeon).", "HSE06+D3(BJ) single point of a cluster on its slab, with the search for lower states, in the DFT code, 2 runs (124 atoms): 84 to 172 s each on one H200.", "r²SCAN+rVV10 single points of a cluster lifted off its slab, with the search for lower states, in the DFT code, 2 runs (4 atoms): 178 to 397 s each on 8 vCPUs (AMD EPYC, Intel Xeon).", "PBEsol points that relax a cluster, with the search for lower states (first steps chosen on PET-MAD-S v1.6.0, corrected to them), in the DFT code (124 atoms): 193 s on 16 vCPUs (AMD EPYC).", "rev-vdW-DF2 points that relax a cluster, with the search for lower states (first steps chosen on PET-MAD-S v1.6.0, corrected to them), in the DFT code (124 atoms): 482 s on 16 vCPUs (Intel Xeon)."]}